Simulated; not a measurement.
{"series": "Diffusion of Sc along grain boundaries of Cu (fcc)", "what_changes": "the boundary", "about": "These values are gathered from the members' own records, and the series may have further members that aren't given here. A pair of members is compared in the methods that have both. The methods disagree on it if two put it in opposite orders, each by more than any stated margin, and it's otherwise too close to tell if one is within that margin. Signs are counted likewise. A percentage is null where the mean size is within the margin. Agreement between methods doesn't show that they're right.", "quantities": [{"quantity": "activation energy in the easiest direction, in eV", "methods_and_checks": ["r²SCAN forms and saddles in the DFT code, from a learned potential's search, with the other methods as single points on those structures, scaled to their own lattices. They're at 0 K, with one defect in a small periodic cell. Each activation energy counts from the lowest state in its own cell, so a boundary that binds the mover can have a higher one than the crystal and still carry more. H, B, C, N and O were made to travel only as interstitials. This sort missed its lab check, of activation energies in metals. Differences between guests in one metal were off by 0.41 eV, or 148% of their measured size. Differences between metals' self-diffusion were off by 0.50 eV, or 54% of their measured size. Most guests' measurements are of the triple product, which includes segregation, and were compared with the route's top over the guest in the perfect crystal. The median of three of our higher-energy boundaries stood for a polycrystal. Each was taken in its easiest direction, though a real polycrystal needs the harder ones too."], "members": [{"member": "Σ3 (111)[1-10] symmetric tilt boundary", "r²SCAN": 1.59, "PBEsol": 1.7, "RPBE": 1.38}, {"member": "Σ11 (113)[1-10] symmetric tilt boundary", "r²SCAN": 1.4, "PBEsol": 1.48, "RPBE": 1.21}, {"member": "Σ5 (310)[001] symmetric tilt boundary", "note": "For Sc in place of Cu, with one Cu vacancy, at the boundary: in this narrow cell it can travel through its periodic image, by a closed row of displaced atoms or by leaving a part of itself behind, which is no lone defect's route. Such forms, and the hops whose proposed paths do so, were set aside. For Sc as an interstitial, or on a site beside an interstitial Cu atom, at the boundary: in this narrow cell it can travel through its periodic image, by a closed row of displaced atoms or by leaving a part of itself behind, which is no lone defect's route. Such forms, and the hops whose proposed paths do so, were set aside. For Sc as an interstitial, or on a site beside an interstitial Cu atom, at the boundary: its highest hop along [001] moves 7 atoms at once, by 12.9 Å in all, in a cell only 9.1 Å wide, so its barrier may depend on that width.", "r²SCAN": 2.01, "PBEsol": 2.02, "RPBE": 1.74}, {"member": "Σ5 (210)[001] symmetric tilt boundary", "note": "For Sc in place of Cu, with one Cu vacancy, at the boundary: in this narrow cell it can travel through its periodic image, by a closed row of displaced atoms or by leaving a part of itself behind, which is no lone defect's route. Such forms, and the hops whose proposed paths do so, were set aside. ", "r²SCAN": 1.55, "PBEsol": 1.65, "RPBE": 1.34}], "agreement": {"margin": 0.05, "all methods": {"on_each_member's_sign": {"agree": 4, "disagree": 0}, "on_each_pair's_order": {"agree": 5, "disagree": 0, "too_close_to_tell": 1}}, "PBEsol against r²SCAN": {"on_each_member's_sign": {"agree": 4, "disagree": 0}, "on_each_pair's_order": {"agree": 5, "disagree": 0, "too_close_to_tell": 1}, "mean_difference": 0.075, "mean_absolute_difference_as_percent_of_the_mean_size": 4.6, "mean_absolute_difference_in_changes_between_members_as_percent_of_their_mean_size": 17.1}, "RPBE against r²SCAN": {"on_each_member's_sign": {"agree": 4, "disagree": 0}, "on_each_pair's_order": {"agree": 5, "disagree": 0, "too_close_to_tell": 1}, "mean_difference": -0.22, "mean_absolute_difference_as_percent_of_the_mean_size": 13.4, "mean_absolute_difference_in_changes_between_members_as_percent_of_their_mean_size": 12.8}}}, {"quantity": "segregation energy of the lowest state, in eV (negative where it's bound)", "methods_and_checks": ["r²SCAN forms and saddles in the DFT code, from a learned potential's search, with the other methods as single points on those structures, scaled to their own lattices. They're at 0 K, with one defect in a small periodic cell. Each activation energy counts from the lowest state in its own cell, so a boundary that binds the mover can have a higher one than the crystal and still carry more. H, B, C, N and O were made to travel only as interstitials. This sort missed its lab check, of activation energies in metals. Differences between guests in one metal were off by 0.41 eV, or 148% of their measured size. Differences between metals' self-diffusion were off by 0.50 eV, or 54% of their measured size. Most guests' measurements are of the triple product, which includes segregation, and were compared with the route's top over the guest in the perfect crystal. The median of three of our higher-energy boundaries stood for a polycrystal. Each was taken in its easiest direction, though a real polycrystal needs the harder ones too."], "members": [{"member": "Σ3 (111)[1-10] symmetric tilt boundary", "r²SCAN": 0.05, "PBEsol": 0.05, "RPBE": 0.04}, {"member": "Σ11 (113)[1-10] symmetric tilt boundary", "r²SCAN": -0.35, "PBEsol": -0.36, "RPBE": -0.3}, {"member": "Σ5 (310)[001] symmetric tilt boundary", "note": "For Sc in place of Cu, with one Cu vacancy, at the boundary: in this narrow cell it can travel through its periodic image, by a closed row of displaced atoms or by leaving a part of itself behind, which is no lone defect's route. Such forms, and the hops whose proposed paths do so, were set aside. For Sc as an interstitial, or on a site beside an interstitial Cu atom, at the boundary: in this narrow cell it can travel through its periodic image, by a closed row of displaced atoms or by leaving a part of itself behind, which is no lone defect's route. Such forms, and the hops whose proposed paths do so, were set aside. For Sc as an interstitial, or on a site beside an interstitial Cu atom, at the boundary: its highest hop along [001] moves 7 atoms at once, by 12.9 Å in all, in a cell only 9.1 Å wide, so its barrier may depend on that width.", "r²SCAN": -1.44, "PBEsol": -1.42, "RPBE": -1.22}, {"member": "Σ5 (210)[001] symmetric tilt boundary", "note": "For Sc in place of Cu, with one Cu vacancy, at the boundary: in this narrow cell it can travel through its periodic image, by a closed row of displaced atoms or by leaving a part of itself behind, which is no lone defect's route. Such forms, and the hops whose proposed paths do so, were set aside. ", "r²SCAN": -1.28, "PBEsol": -1.28, "RPBE": -1.05}], "agreement": {"margin": 0.05, "all methods": {"on_each_member's_sign": {"agree": 3, "disagree": 0, "too_close_to_tell": 1}, "on_each_pair's_order": {"agree": 6, "disagree": 0}}, "PBEsol against r²SCAN": {"on_each_member's_sign": {"agree": 3, "disagree": 0, "too_close_to_tell": 1}, "on_each_pair's_order": {"agree": 6, "disagree": 0}, "mean_difference": 0.0025, "mean_absolute_difference_as_percent_of_the_mean_size": 1.0, "mean_absolute_difference_in_changes_between_members_as_percent_of_their_mean_size": 1.7}, "RPBE against r²SCAN": {"on_each_member's_sign": {"agree": 3, "disagree": 0, "too_close_to_tell": 1}, "on_each_pair's_order": {"agree": 6, "disagree": 0}, "mean_difference": 0.122, "mean_absolute_difference_as_percent_of_the_mean_size": 16.3, "mean_absolute_difference_in_changes_between_members_as_percent_of_their_mean_size": 16.5}}}, {"quantity": "activation energy in the easiest direction less the perfect crystal's, in eV", "methods_and_checks": ["r²SCAN forms and saddles in the DFT code, from a learned potential's search, with the other methods as single points on those structures, scaled to their own lattices. They're at 0 K, with one defect in a small periodic cell. Each activation energy counts from the lowest state in its own cell, so a boundary that binds the mover can have a higher one than the crystal and still carry more. H, B, C, N and O were made to travel only as interstitials. This sort missed its lab check, of activation energies in metals. Differences between guests in one metal were off by 0.41 eV, or 148% of their measured size. Differences between metals' self-diffusion were off by 0.50 eV, or 54% of their measured size. Most guests' measurements are of the triple product, which includes segregation, and were compared with the route's top over the guest in the perfect crystal. The median of three of our higher-energy boundaries stood for a polycrystal. Each was taken in its easiest direction, though a real polycrystal needs the harder ones too."], "members": [{"member": "Σ3 (111)[1-10] symmetric tilt boundary", "r²SCAN": -0.03, "PBEsol": -0.04, "RPBE": -0.04}, {"member": "Σ11 (113)[1-10] symmetric tilt boundary", "r²SCAN": -0.22, "PBEsol": -0.25, "RPBE": -0.21}, {"member": "Σ5 (310)[001] symmetric tilt boundary", "note": "For Sc in place of Cu, with one Cu vacancy, at the boundary: in this narrow cell it can travel through its periodic image, by a closed row of displaced atoms or by leaving a part of itself behind, which is no lone defect's route. Such forms, and the hops whose proposed paths do so, were set aside. For Sc as an interstitial, or on a site beside an interstitial Cu atom, at the boundary: in this narrow cell it can travel through its periodic image, by a closed row of displaced atoms or by leaving a part of itself behind, which is no lone defect's route. Such forms, and the hops whose proposed paths do so, were set aside. For Sc as an interstitial, or on a site beside an interstitial Cu atom, at the boundary: its highest hop along [001] moves 7 atoms at once, by 12.9 Å in all, in a cell only 9.1 Å wide, so its barrier may depend on that width.", "r²SCAN": 0.39, "PBEsol": 0.28, "RPBE": 0.32}, {"member": "Σ5 (210)[001] symmetric tilt boundary", "note": "For Sc in place of Cu, with one Cu vacancy, at the boundary: in this narrow cell it can travel through its periodic image, by a closed row of displaced atoms or by leaving a part of itself behind, which is no lone defect's route. Such forms, and the hops whose proposed paths do so, were set aside. ", "r²SCAN": -0.07, "PBEsol": -0.09, "RPBE": -0.08}], "agreement": {"margin": 0.05, "all methods": {"on_each_member's_sign": {"agree": 3, "disagree": 0, "too_close_to_tell": 1}, "on_each_pair's_order": {"agree": 5, "disagree": 0, "too_close_to_tell": 1}}, "PBEsol against r²SCAN": {"on_each_member's_sign": {"agree": 3, "disagree": 0, "too_close_to_tell": 1}, "on_each_pair's_order": {"agree": 5, "disagree": 0, "too_close_to_tell": 1}, "mean_difference": -0.0425, "mean_absolute_difference_as_percent_of_the_mean_size": 23.9, "mean_absolute_difference_in_changes_between_members_as_percent_of_their_mean_size": 16.6}, "RPBE against r²SCAN": {"on_each_member's_sign": {"agree": 3, "disagree": 0, "too_close_to_tell": 1}, "on_each_pair's_order": {"agree": 5, "disagree": 0, "too_close_to_tell": 1}, "mean_difference": -0.02, "mean_absolute_difference_as_percent_of_the_mean_size": 14.1, "mean_absolute_difference_in_changes_between_members_as_percent_of_their_mean_size": 12.8}}}, {"quantity": "activation energy of that mover's dilute flux in the easiest direction less the perfect crystal's, in eV (with the segregation energy counted)", "methods_and_checks": ["r²SCAN forms and saddles in the DFT code, from a learned potential's search, with the other methods as single points on those structures, scaled to their own lattices. They're at 0 K, with one defect in a small periodic cell. Each activation energy counts from the lowest state in its own cell, so a boundary that binds the mover can have a higher one than the crystal and still carry more. H, B, C, N and O were made to travel only as interstitials. This sort missed its lab check, of activation energies in metals. Differences between guests in one metal were off by 0.41 eV, or 148% of their measured size. Differences between metals' self-diffusion were off by 0.50 eV, or 54% of their measured size. Most guests' measurements are of the triple product, which includes segregation, and were compared with the route's top over the guest in the perfect crystal. The median of three of our higher-energy boundaries stood for a polycrystal. Each was taken in its easiest direction, though a real polycrystal needs the harder ones too."], "members": [{"member": "Σ3 (111)[1-10] symmetric tilt boundary", "PBEsol": 0.0, "RPBE": 0.0}, {"member": "Σ11 (113)[1-10] symmetric tilt boundary", "r²SCAN": -0.58, "PBEsol": -0.61, "RPBE": -0.51}, {"member": "Σ5 (310)[001] symmetric tilt boundary", "note": "For Sc in place of Cu, with one Cu vacancy, at the boundary: in this narrow cell it can travel through its periodic image, by a closed row of displaced atoms or by leaving a part of itself behind, which is no lone defect's route. Such forms, and the hops whose proposed paths do so, were set aside. For Sc as an interstitial, or on a site beside an interstitial Cu atom, at the boundary: in this narrow cell it can travel through its periodic image, by a closed row of displaced atoms or by leaving a part of itself behind, which is no lone defect's route. Such forms, and the hops whose proposed paths do so, were set aside. For Sc as an interstitial, or on a site beside an interstitial Cu atom, at the boundary: its highest hop along [001] moves 7 atoms at once, by 12.9 Å in all, in a cell only 9.1 Å wide, so its barrier may depend on that width.", "r²SCAN": -1.05, "PBEsol": -1.14, "RPBE": -0.89}, {"member": "Σ5 (210)[001] symmetric tilt boundary", "note": "For Sc in place of Cu, with one Cu vacancy, at the boundary: in this narrow cell it can travel through its periodic image, by a closed row of displaced atoms or by leaving a part of itself behind, which is no lone defect's route. Such forms, and the hops whose proposed paths do so, were set aside. ", "r²SCAN": -1.36, "PBEsol": -1.37, "RPBE": -1.12}]}]}